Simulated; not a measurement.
{"material": "amorphous Al₅₇Si₄₃ oxynitride with 12% N", "family": "silicate, aluminate and oxynitride glasses", "design": {"Al": 57, "Mg": 0, "Sr": 0, "La": 0, "Y": 0, "Sc": 0, "Ta": 0, "Ti": 0, "nitrogen": 12}, "nominal_atomic_percent": {"Al": 21.77, "Si": 16.43, "O": 54.39, "N": 7.42}, "method": "One small cell of this glass, which a learned potential quenched from the melt. r²SCAN in the DFT code relaxed the atoms without spin, in a cell whose volume the potential had set, and HSE06 was run on the result. A gap lies between a cell's highest filled and lowest empty levels at Γ, so tail and defect states count. The formation energy is from the elements' crystals and O₂ and N₂ molecules, with no correction. The quench is many orders of magnitude faster than any real melt's, and the glass has no hydrogen or pores, so a deposited film may be denser or lighter. This composition may crystallise, unmix or lose nitrogen when it is really melted.", "check_against_measurements": "None of these values has been checked against measurements.", "atoms_in_the_cell": {"Al": 18, "N": 6, "O": 44, "Si": 13}, "shows_crystalline_order": false, "formation_energy_ev_per_atom": -2.758, "r2scan_gap_ev": 3.483, "hse06_gap_ev": 4.364, "relaxation": {"converged": true, "steps": 8, "energy_change_ev": -0.086, "largest_force_left_ev_per_angstrom": 0.053}, "structure_from_the_learned_potential": {"cubic_cell_side_angstrom": 10.026, "positions_angstrom": {"Al": [[9.287, 6.804, 7.196], [2.077, 5.286, 1.94], [2.821, 8.064, 0.422], [4.356, 4.21, 3.009], [4.12, 5.21, 9.677], [4.922, 1.795, 3.663], [0.129, 3.401, 1.475], [1.759, 2.439, 3.35], [0.641, 0.397, 0.93], [9.373, 6.449, 3.973], [3.607, 0.612, 8.228], [7.692, 3.649, 3.299], [6.533, 2.316, 8.117], [7.798, 1.417, 0.928], [1.572, 8.3, 2.866], [6.009, 7.734, 0.317], [3.542, 7.62, 7.647], [6.907, 5.254, 8.909]], "N": [[0.456, 5.503, 7.859], [5.911, 3.304, 3.232], [6.648, 8.87, 6.229], [8.944, 0.318, 5.542], [9.899, 2.352, 7.003], [0.404, 0.566, 9.131]], "O": [[3.416, 2.782, 3.605], [5.367, 1.052, 7.732], [3.435, 5.446, 3.905], [6.254, 0.732, 0.825], [0.819, 9.651, 3.714], [4.326, 0.611, 2.542], [7.548, 6.417, 7.558], [0.94, 6.096, 4.539], [1.782, 9.22, 1.303], [1.224, 9.544, 6.503], [3.752, 0.872, 9.923], [1.957, 3.952, 6.16], [9.714, 8.19, 8.109], [5.739, 6.016, 9.993], [5.947, 3.831, 8.685], [4.048, 9.275, 7.003], [5.196, 0.875, 5.089], [2.688, 7.959, 4.23], [1.349, 1.691, 4.983], [4.548, 8.644, 0.848], [7.384, 7.879, 1.303], [2.259, 6.987, 1.781], [8.287, 5.27, 3.462], [8.007, 1.808, 9.147], [8.748, 2.765, 4.424], [8.443, 5.1, 9.619], [3.023, 4.529, 8.463], [5.052, 6.825, 7.184], [2.321, 8.833, 8.657], [0.747, 5.063, 0.712], [7.646, 8.955, 3.634], [8.88, 7.506, 5.474], [1.157, 4.03, 2.844], [6.359, 8.436, 8.804], [1.004, 1.846, 1.83], [2.561, 1.691, 7.4], [2.605, 6.453, 6.484], [7.291, 2.372, 6.59], [3.396, 6.837, 9.3], [9.695, 7.68, 2.654], [3.66, 4.644, 1.337], [8.917, 0.035, 1.484], [0.133, 3.172, 9.543], [8.456, 2.869, 1.731]], "Si": [[9.604, 1.917, 8.608], [9.979, 4.857, 9.328], [2.492, 6.469, 4.745], [8.007, 8.959, 5.216], [0.822, 9.31, 8.094], [1.519, 2.452, 6.493], [8.404, 8.633, 2.229], [6.398, 7.642, 7.42], [5.394, 0.027, 6.387], [4.715, 0.302, 1.043], [0.581, 0.156, 5.168], [2.032, 5.081, 7.339], [8.625, 2.024, 5.819]]}}, "structure_relaxed_by_dft": {"cubic_cell_side_angstrom": 10.026, "positions_angstrom": {"Al": [[9.294, 6.797, 7.189], [2.102, 5.279, 1.971], [2.833, 8.046, 0.421], [4.371, 4.198, 2.997], [4.144, 5.197, 9.67], [4.92, 1.793, 3.662], [0.137, 3.397, 1.47], [1.763, 2.449, 3.348], [0.643, 0.396, 0.935], [9.347, 6.45, 3.967], [3.6, 0.599, 8.232], [7.678, 3.682, 3.294], [6.512, 2.323, 8.114], [7.786, 1.43, 0.932], [1.581, 8.311, 2.859], [6.021, 7.749, 0.332], [3.569, 7.612, 7.631], [6.917, 5.248, 8.932]], "N": [[0.467, 5.486, 7.85], [5.916, 3.286, 3.209], [6.661, 8.881, 6.253], [8.933, 0.333, 5.492], [9.883, 2.35, 7.007], [0.387, 0.55, 9.134]], "O": [[3.414, 2.783, 3.619], [5.35, 1.051, 7.736], [3.347, 5.441, 3.821], [6.248, 0.731, 0.855], [0.866, 9.697, 3.695], [4.289, 0.607, 2.548], [7.557, 6.422, 7.573], [0.892, 6.076, 4.576], [1.786, 9.216, 1.289], [1.202, 9.569, 6.5], [3.758, 0.877, 9.925], [1.962, 3.948, 6.157], [9.765, 8.16, 8.112], [5.751, 6.025, 10.002], [5.935, 3.839, 8.702], [4.061, 9.266, 6.992], [5.239, 0.867, 5.08], [2.655, 7.946, 4.248], [1.326, 1.709, 4.992], [4.549, 8.643, 0.856], [7.413, 7.865, 1.305], [2.254, 6.986, 1.781], [8.238, 5.317, 3.423], [8.003, 1.819, 9.147], [8.724, 2.823, 4.447], [8.463, 5.073, 9.613], [3.033, 4.515, 8.462], [5.074, 6.81, 7.181], [2.345, 8.859, 8.648], [0.755, 5.054, 0.716], [7.632, 8.946, 3.635], [8.877, 7.517, 5.478], [1.135, 4.027, 2.843], [6.361, 8.442, 8.816], [1.016, 1.844, 1.826], [2.551, 1.702, 7.419], [2.628, 6.429, 6.472], [7.269, 2.344, 6.585], [3.408, 6.836, 9.283], [9.712, 7.699, 2.678], [3.666, 4.639, 1.325], [8.922, 0.039, 1.492], [0.15, 3.158, 9.545], [8.46, 2.878, 1.733]], "Si": [[9.596, 1.911, 8.615], [10.0, 4.846, 9.328], [2.453, 6.453, 4.735], [7.998, 8.966, 5.216], [0.838, 9.309, 8.092], [1.506, 2.447, 6.505], [8.411, 8.633, 2.24], [6.407, 7.647, 7.433], [5.403, 0.031, 6.389], [4.704, 0.298, 1.062], [0.573, 0.169, 5.148], [2.051, 5.07, 7.334], [8.61, 2.026, 5.81]]}}, "run_times": ["a learned potential's quench at 7 K/ps in LAMMPS, 4 melts to a run, 4 runs (401 to 403 atoms): 4,603 to 5,220 s each on 4 vCPUs (AMD EPYC).", "a learned potential's quench of 6 small cells in LAMMPS (81 atoms): 275 s on 4 vCPUs (AMD EPYC).", "r²SCAN relaxation, 6 runs (76 to 84 atoms): 13 to 25 s each on 16 vCPUs (AMD EPYC).", "r²SCAN single point, 6 runs (76 to 84 atoms): 5 to 8 s each on 16 vCPUs (AMD EPYC).", "HSE06 single point, 6 runs (76 to 84 atoms): 10 to 19 s each on 16 vCPUs (AMD EPYC, Intel Xeon)."]}